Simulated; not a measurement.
{"series": "Wet etching by F⁻, with 6 further water molecules: Si–OSiH₃, with OH or F on the centre", "what_changes": "the number of F groups on the centre", "about": "These values are gathered from the members' own records, and the series may have further members that aren't given here. A pair of members is compared in the methods that have both. The methods disagree on it if two put it in opposite orders, each by more than any stated margin, and it's otherwise too close to tell if one is within that margin. Signs are counted likewise. A percentage is null where the mean size is within the margin. Agreement between methods doesn't show that they're right.", "quantities": [{"quantity": "the free-energy barrier at 25 °C, in kJ/mol, as the largest rise from the separate reactants, their complex or an intermediate", "methods_and_checks": ["Each cluster is a free molecule, whose name gives the bond that breaks after a dash, or as atoms 1 and 2 of its SMILES, and one step's rate isn't a film's etch rate. The functionals' values are def2-TZVPD single points by PySCF 2.15.1, in SMD water unless another continuum is named, on B3LYP-D4's structures, which a learned potential proposed, and with B3LYP-D4's vibrations. Any CCSD(T) is Psi4 1.11's DLPNO, with MP2's correction to the basis limit and ωB97M-V's solvation. The separate reactants are the cluster alone, and the etchant with its waters, each at 1 mol/L but for water, which is pure. Every method's barrier is along the path whose top is the lowest found by ωB97M-V, though it may start from a minimum beside that path, and every method's highest free energy is on that same path, which needn't be the lowest by the other methods. These calculations missed their check against measurements. ωB97M-V's barriers are 13 kJ/mol (17%) off on average for molecules in water, and order 49 of 53 clearly different pairs rightly, but its differences are about as far off as the measured ones are large. Against films' etch rates it's 27 kJ/mol (30%) off for Si, Ge and their compounds, and 44 (54%) too low for metals' oxides. It orders only 24 of 35 clear pairs of films rightly, and wrongly makes nitride faster than silica in dilute HF, and Ge slower than Si in H₂O₂."], "members": [{"member": "Si(OH)₃–OSiH₃", "note": "Associative.", "ωB97M-V": 75.9, "PBE0-D3(BJ)": 70.4, "r²SCAN-D4": 62.8, "ωB97M-V in C-PCM": 62.3}, {"member": "Si(OH)₂F–OSiH₃", "note": "Associative.", "ωB97M-V": 75.2, "PBE0-D3(BJ)": 66.5, "r²SCAN-D4": 57.0, "LC-ωPBE-D3(BJ)": 85.9, "ωB97M-V in C-PCM": 59.4}, {"member": "Si(OH)F₂–OSiH₃", "note": "Associative.", "ωB97M-V": 52.5, "PBE0-D3(BJ)": 51.4, "r²SCAN-D4": 41.3, "LC-ωPBE-D3(BJ)": 54.1, "ωB97M-V in C-PCM": 56.4}, {"member": "SiF₃–OSiH₃", "note": "Associative. Its record lists a doubt.", "ωB97M-V": 34.2, "PBE0-D3(BJ)": 35.5, "r²SCAN-D4": 30.1, "LC-ωPBE-D3(BJ)": 38.6, "ωB97M-V in C-PCM": 36.2}]}, {"quantity": "the path's highest free energy above the separate reactants at 25 °C, in kJ/mol", "methods_and_checks": ["Each cluster is a free molecule, whose name gives the bond that breaks after a dash, or as atoms 1 and 2 of its SMILES, and one step's rate isn't a film's etch rate. The functionals' values are def2-TZVPD single points by PySCF 2.15.1, in SMD water unless another continuum is named, on B3LYP-D4's structures, which a learned potential proposed, and with B3LYP-D4's vibrations. Any CCSD(T) is Psi4 1.11's DLPNO, with MP2's correction to the basis limit and ωB97M-V's solvation. The separate reactants are the cluster alone, and the etchant with its waters, each at 1 mol/L but for water, which is pure. Every method's barrier is along the path whose top is the lowest found by ωB97M-V, though it may start from a minimum beside that path, and every method's highest free energy is on that same path, which needn't be the lowest by the other methods. These calculations missed their check against measurements. ωB97M-V's barriers are 13 kJ/mol (17%) off on average for molecules in water, and order 49 of 53 clearly different pairs rightly, but its differences are about as far off as the measured ones are large. Against films' etch rates it's 27 kJ/mol (30%) off for Si, Ge and their compounds, and 44 (54%) too low for metals' oxides. It orders only 24 of 35 clear pairs of films rightly, and wrongly makes nitride faster than silica in dilute HF, and Ge slower than Si in H₂O₂."], "members": [{"member": "Si(OH)₃–OSiH₃", "ωB97M-V": 75.9, "PBE0-D3(BJ)": 70.4, "r²SCAN-D4": 62.8, "ωB97M-V in C-PCM": 62.3}, {"member": "Si(OH)₂F–OSiH₃", "ωB97M-V": 75.2, "PBE0-D3(BJ)": 66.5, "r²SCAN-D4": 57.0, "LC-ωPBE-D3(BJ)": 85.9, "ωB97M-V in C-PCM": 58.6}, {"member": "Si(OH)F₂–OSiH₃", "ωB97M-V": 52.5, "PBE0-D3(BJ)": 51.4, "r²SCAN-D4": 36.8, "LC-ωPBE-D3(BJ)": 54.1, "ωB97M-V in C-PCM": 45.2}, {"member": "SiF₃–OSiH₃", "ωB97M-V": 34.2, "PBE0-D3(BJ)": 35.5, "r²SCAN-D4": 29.3, "LC-ωPBE-D3(BJ)": 38.6, "ωB97M-V in C-PCM": 36.2}]}]}